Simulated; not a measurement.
{"formula": "LaAl2CmO6", "space_group": "Imm2", "property": "magnetic ground state among collinear orders", "method": {"name": "r²SCAN", "program": "dft", "known_error": "On compounds of Ce, Yb and the actinides in our tests, it told rightly whether a magnet has a net moment or is an antiferromagnet in 29 of 41, and gave moments to 30 of 43 that have no magnetic order."}, "notes": ["The moments are spins alone, and a site's is that within a sphere whose radius is about 0.4 of its atom's shortest bond.", "The values with spin–orbit coupling rest on a further run, with no atom moved and the spins started along c. All the others leave it out.", "Nearly all the compounds of Cm from which the hull is built are copies of like elements' compounds, so a missing competing phase is likelier than usual.", "The gap in r²SCAN is typically 20 to 30% too narrow, by our tests.", "With spin–orbit coupling a gap in r²SCAN is usually too narrow, so it needn't be nearer the real one than the gap without."], "caution": "Some of these results are doubtful; see the notes after them.", "values": {"magnetic_order": "ferromagnetic", "kind_of_order_is_decided_in_this_method": false, "net_moment_μB_per_formula_unit": 7.0, "magnetisation_T": 0.76, "site_moments_μB": {"Cm": 6.47}, "with_spin_orbit": {"sizes_of_spin_moments_μB": {"Cm": 6.29}, "net_spin_moment_μB_per_formula_unit": 6.83}, "without_it_on_the_same_k_points": {"sizes_of_spin_moments_μB": {"Cm": 6.47}, "net_spin_moment_μB_per_formula_unit": 7.0}, "list_of_orders": [{"order": "parallel spins", "energy_meV_per_magnetic_atom": 0}, {"order": "spins opposed in 4/5 of the Cm–Cm pairs at 5.33 Å and none at 5.36 Å", "energy_meV_per_magnetic_atom": 0.2}, {"order": "spins opposed in 3/5 of the Cm–Cm pairs at 5.33 Å and none at 5.36 Å", "energy_meV_per_magnetic_atom": 0.4}, {"order": "spins opposed in 3/5 of the Cm–Cm pairs at 5.33 Å and all at 5.36 Å", "energy_meV_per_magnetic_atom": 0.4}]}, "structure": {"cell": {"a": 5.328, "b": 7.532, "c": 5.359}, "sites": [["La", "2a", 0, 0, 0], ["Al", "4d", 0, 0.2499, 0.4991], ["Cm", "2b", 0, 0.5, 0.9923], ["O", "2a", 0, 0, 0.549], ["O", "2b", 0, 0.5, 0.4383], ["O", "8e", 0.2459, 0.2793, 0.754]], "relaxed_in": "r²SCAN", "starting_structure": "a guess, made by putting other elements into another crystal's structure, with its cell estimated from like compounds, by learned potentials and a fit to DFT's volumes"}, "ground_state": {"method": "r²SCAN", "program": "dft", "energy_above_hull_meV_per_atom": 5}, "notes_on_the_results": {"notes": ["By their coarse meshes of k-points, the list's energies can be several meV off.", "The lowest orders that were compared lie within 1 meV per magnetic atom of each other, so in this method the crystal would order only below about 10 K, if at all, unless other pairs of spins couple more strongly.", "The magnetic order is undecided, since the lowest states are too close to rank with confidence. One of them has opposed spins and no net moment, and the values are for another. The pairs that O bridges at over 140° are Cm–O–Cm at 5.33 Å (167 to 175°) and 5.36 Å (180°).", "This is the lowest state found from five collinear starts. The list's distances and energies, per Cm, are from rougher runs with fewer k-points, on the structure relaxed from parallel spins. With the full k-points, and relaxed only where that promised a gain, the best other state lies 0.4 meV per Cm higher. The gap depends on the order: in r²SCAN and on the same k-points, another state, with opposed spins and no net moment, has a gap that is 0.46 eV wider. The list leaves out further states, from +0.4 up."]}}